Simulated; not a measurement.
{"material": "P4₂/mnm SnO₂(100) on Pmc2₁ ScAlN₂(010) [wurtzite (10-10)]", "family": "junctions of semiconductors and insulators", "design": {"substrate": "ScAlN2", "film": "SnO2", "fit": 1}, "method": "One abrupt interface between two stoichiometric slabs in vacuum, at 0 K, with the film strained to the substrate. Indices are on the axes of each space group's standard setting. Each crystal was relaxed beforehand in r²SCAN+rVV10 in VASP. The learned potential PET-MAD ranked its faces and endings, and with D3 chose the arrangement, and but for magnetic metals and some other magnets set the film's thinning and inner displacements and each slab's far face, which DFT holds as they are. r²SCAN+rVV10 in our DFT code (PAW, 480 eV, dipole correction) relaxed up to 6 Å on each side of the interface, and the same atoms of each slab alone, for up to three pairs of endings. The values are those of the pair with the highest work of separation less the cost of its two cuts, which is the potential's less what the bare slabs gain in DFT. Band edges are those of the unstrained bulk crystals in HSE06, plus any spin–orbit shift from r²SCAN in VASP, lined up by the atoms' potentials in each slab's middle, and followed to the interface along any field there.", "check_against_measurements": {"summary": "The valence offsets were compared with published measurements on 103 pairs, whatever face was measured, and the conduction offsets on 40, many of them derived from measured gaps. They were 0.91 and 0.93 eV off (root mean square). Half of the valence offsets were within 0.38 eV, but 19 missed by over 1 eV, and the worst by 3.9 eV. Sorted afterwards, those with a face that is said to be made neutral by a partly filled plane, or with a warning of a field, did no better than predicting no change, and those with a gap of over 6 eV were about 1.2 eV off. The work and the dipole are unchecked. About a fifth of the library was added after this comparison: most of its magnets, ordered alloys and semimetals, every crystal of over 24 atoms, and those with Pr, Nd or a noble gas.", "properties": {"valence offset": {"bar": "missed, with a mean error in a change of 0.92 eV, against a bar of 0.35 and 1.76 for predicting no change", "least_change_taken_as_resolved": "0.95 eV"}, "conduction offset": {"bar": "missed, with a mean error in a change of 0.70 eV, against a bar of 0.35 and 1.42 for predicting no change", "least_change_taken_as_resolved": "0.95 eV"}}}, "warnings": ["Under this face, ScAlN₂'s ordered cell has planes with unlike shares of Sc and Al, where a random alloy's are alike. So its bare levels and the values belong to this ordering and ending, and needn't be the alloy's.", "ScAlN₂ is a small ordered cell, which stands for a crystal whose mixed atoms are usually disordered. Its gap and band edges may differ from a random one's by a few tenths of an eV.", "Nothing tests how far the two crystals would react in time, or whether this interface could be grown. Other faces, endings or oxygen contents can give very different values."], "substrate": {"formula": "ScAlN2", "space_group": "Pmc2_1", "lattice_lengths_A": [3.322, 5.916, 4.934], "face": "(010)", "cells_in_the_ending": 1, "outer_planes_before_relaxing": "ScN, AlN at 1.0 Å, AlN at 2.8 Å", "on_the_relaxed_bare_face": "each element's outermost atom lies at a depth of 0.0 Å for Sc, 0.0 Å for N and 0.9 Å for Al", "hse06_gap_eV": 4.21, "r2scan_rvv10_gap_without_spin_orbit_coupling_eV": 3.37, "spin_orbit_coupling_included": false, "bare_ionisation_energy_eV": 4.51, "bare_electron_affinity_eV": 0.3}, "film": {"formula": "SnO2", "space_group": "P4_2/mnm", "lattice_lengths_A": [4.752, 4.752, 3.205], "face": "(100)", "cells_in_the_ending": 1, "outer_planes_before_relaxing": "O, Sn at 0.9 Å, O at 1.8 Å, O at 2.4 Å", "on_the_relaxed_bare_face": "each element's outermost atom lies at a depth of 0.0 Å for O and 1.0 Å for Sn", "note": "The lattice lengths are the unstrained crystal's, and the bare levels the strained film's.", "hse06_gap_eV": 2.85, "r2scan_rvv10_gap_without_spin_orbit_coupling_eV": 1.75, "spin_orbit_coupling_included": true, "bare_ionisation_energy_eV": 9.19, "bare_electron_affinity_eV": 6.33}, "fit": "1 cell of SnO₂(100) on 1 of ScAlN₂(010), with [001] along [100], in 16.4 Å² and 56 atoms; the film is strained by +3.8% and +3.6% in the plane and −4.7% along its normal", "values": {"valence_offset_eV": -1.47, "conduction_offset_eV": -2.83, "work_of_separation_J_per_m2": 3.08, "shortest_distance_across_A": 2.16, "interface_dipole_eV": 3.2, "alignment": "staggered (type II), with the lower conduction edge in SnO₂ and the higher valence edge in ScAlN₂"}, "standard_errors": {}, "definitions": {"valence_offset_eV": "The film's valence edge less the substrate's.", "conduction_offset_eV": "The film's conduction edge less the substrate's.", "work_of_separation_J_per_m2": "The energy to part the interface into two relaxed slabs, with the film still strained.", "shortest_distance_across_A": "The shortest distance between an atom of the substrate and one of the film.", "interface_dipole_eV": "How far joining raises the film's levels against the substrate's, from where a common vacuum level puts them."}, "search": ["the learned potential PET-MAD, with D3's dispersion, relaxed 32 placings, and has a work of separation of 3.00 J/m² for this one", "ScAlN₂ ends, before relaxing and in one cell of its face, in ScN, AlN at 1.0 Å, AlN at 2.8 Å", "SnO₂ ends, before relaxing and in one cell of its face, in O, Sn at 0.9 Å, O at 1.8 Å, O at 2.4 Å", "ScAlN₂'s indices are on its ordered cell's axes, and its (010) is the (10-10) face of its parent wurtzite"], "other_endings": [], "bonding": "shortest distance across 2.16 Å (Sn–N, the film's atom first); contacts within 1.17 times their covalent radii and 0.7 Å of both atoms' shortest: Sn–N 6.1 per nm² at 2.16 Å, O–Sc 12.2 per nm² at 2.34 Å", "structure": {"cell_A": [[3.322, 0.0, 0.0], [0.0, 4.934, 0.0], [0.0, 0.0, 53.76]], "symbols": "Sc N Al N N Al N Sc Sc N Al N N Al N Sc Sc N Al N N Al N Sc Sc N Al N N Al N Sc O Sn O O Sn O O Sn O O Sn O O Sn O O Sn O O Sn O O Sn O", "substrate_atoms": 32, "positions_from_the_learned_potential_A": [[3.32, 4.9, 6.65], [3.32, 2.86, 6.67], [1.65, 2.43, 7.51], [1.65, 0.51, 7.66], [1.66, 2.97, 9.32], [1.66, 4.84, 9.44], [3.32, 0.31, 10.35], [3.32, 2.47, 10.4], [0.0, 0.0, 12.47], [0.0, 2.77, 12.51], [1.66, 2.38, 13.44], [1.66, 0.5, 13.56], [1.66, 2.96, 15.21], [1.66, 4.84, 15.33], [0.0, 0.31, 16.26], [0.0, 2.47, 16.31], [0.0, 0.0, 18.38], [0.0, 2.77, 18.43], [1.66, 2.38, 19.36], [1.66, 0.5, 19.48], [1.66, 2.96, 21.13], [1.66, 4.84, 21.25], [0.0, 0.31, 22.17], [0.0, 2.47, 22.22], [3.32, 0.01, 24.31], [3.32, 2.77, 24.3], [1.66, 2.39, 25.23], [1.66, 0.51, 25.41], [1.66, 3.01, 26.96], [1.66, 4.88, 27.21], [3.32, 0.41, 28.17], [0.01, 2.58, 28.15], [3.31, 1.57, 47.11], [1.65, 2.14, 46.1], [3.31, 3.24, 45.24], [1.65, 0.67, 44.7], [3.31, 4.68, 43.8], [1.65, 3.75, 42.9], [3.31, 1.29, 42.45], [1.65, 2.21, 41.54], [3.31, 3.11, 40.62], [1.65, 0.64, 40.2], [3.31, 4.67, 39.28], [1.65, 3.77, 38.35], [3.31, 1.3, 37.93], [1.65, 2.21, 37.01], [3.31, 3.11, 36.09], [1.65, 0.64, 35.67], [3.31, 4.67, 34.75], [1.65, 3.76, 33.85], [3.31, 1.24, 33.32], [1.65, 2.23, 32.48], [3.31, 3.2, 31.67], [1.65, 0.76, 30.99], [3.31, 4.66, 30.23], [1.65, 3.41, 29.54]], "relaxed_positions_A": [[3.32, 4.9, 6.65], [3.32, 2.86, 6.67], [1.65, 2.43, 7.51], [1.65, 0.51, 7.66], [1.66, 2.97, 9.32], [1.66, 4.84, 9.44], [3.32, 0.31, 10.35], [3.32, 2.47, 10.4], [0.0, 0.0, 12.47], [0.0, 2.77, 12.51], [1.66, 2.38, 13.44], [1.66, 0.5, 13.56], [1.66, 2.96, 15.21], [1.66, 4.84, 15.33], [0.0, 0.31, 16.26], [0.0, 2.47, 16.31], [0.0, 0.0, 18.38], [0.0, 2.77, 18.43], [1.66, 2.38, 19.36], [1.66, 0.5, 19.48], [1.66, 2.96, 21.13], [1.66, 4.84, 21.25], [0.0, 0.31, 22.17], [0.0, 2.47, 22.22], [3.32, 0.01, 24.3], [3.32, 2.78, 24.32], [1.66, 2.38, 25.24], [1.66, 0.5, 25.41], [1.66, 2.98, 26.98], [1.66, 4.86, 27.2], [3.32, 0.39, 28.17], [-0.0, 2.56, 28.16], [3.32, 1.58, 47.1], [1.65, 2.14, 46.09], [3.32, 3.25, 45.22], [1.65, 0.68, 44.69], [3.32, 4.68, 43.79], [1.65, 3.76, 42.88], [3.32, 1.3, 42.44], [1.66, 2.22, 41.53], [3.32, 3.12, 40.6], [1.65, 0.65, 40.19], [3.32, 4.68, 39.26], [1.66, 3.78, 38.34], [3.32, 1.31, 37.92], [1.66, 2.22, 37.0], [3.32, 3.12, 36.07], [1.65, 0.65, 35.66], [3.32, 4.68, 34.73], [1.66, 3.75, 33.86], [3.32, 1.25, 33.33], [1.66, 2.24, 32.47], [3.32, 3.22, 31.69], [1.66, 0.77, 30.99], [3.32, 4.66, 30.22], [1.66, 3.41, 29.57]], "largest_force_eV_per_A": 0.065}, "run_times": ["structure search with the learned potential PET-MAD and D3 (56 atoms): 90 s on 16 vCPUs (Intel Xeon).", "r²SCAN+rVV10 potentials and edges of a bulk crystal in our DFT code, 2 runs (6 to 8 atoms): 4 to 6 s each on 16 vCPUs (AMD EPYC, Intel Xeon).", "HSE06 band edges of a bulk crystal in our DFT code, 2 runs (6 to 8 atoms): 5 s each on 16 vCPUs (AMD EPYC).", "r²SCAN+rVV10 relaxation of a slab in our DFT code, 3 runs (24 to 56 atoms): 24 to 168 s each on 16 vCPUs (AMD EPYC, Intel Xeon).", "r²SCAN+rVV10 single point of a slab in our DFT code, 3 runs (24 to 56 atoms): 11 to 71 s each on 16 vCPUs (AMD EPYC, Intel Xeon)."]}